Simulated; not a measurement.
{"formula": "KIn4S5Cl", "space_group": "P2_1/m", "property": "orbital make-up of the electronic states", "method": {"name": "r²SCAN, with Löwdin's projections of the states", "program": "our DFT code", "known_error": "In our tests on 61 crystals, our DFT code and VASP agreed within 0.05 eV on a centre and 1 point on a share nine times in ten, but another choice of orbitals often changes a share by 10 to 60% of itself, and typically moves a centre by 0.1 eV, or by 0.3 for an early metal's d and 0.7 for a metal's p."}, "notes": ["Our DFT code projects the states on free atoms' orbitals, made orthogonal by Löwdin's method, and our own script averages over energy, so counts and shares are approximate.", "A shell's centre is the mean energy of the middle 80% of its filled states, over all its element's atoms, and its marks are the means around their 10% and 90% points. Its count includes its share of the bonds, so a formally empty shell has one too.", "Energies are from the valence-band top, and states are counted down to −17 eV. A shell may have gaps between its marks, so its centre is a mean and needn't be a level. Weight in a distant band can pull a mark far out, and the centre too.", "The shares of the highest filled and the lowest empty state are means over any states that are degenerate with them. Those within 0.3 eV can differ, since a flatter band nearby can outweigh that state.", "The rest of the states lies in shells that aren't named, such as most elements' outer s, or in no orbital, as between the atoms. Most metals' empty p shells aren't projected on, so their neighbours' counts and shares take in part of that weight.", "These states are calculated without spin–orbit coupling, which would split In 5p.", "The remaining notes are on the crystal's structure and ground state.", "The gap in r²SCAN is typically 20 to 30% too narrow, by our tests."], "values": {"filled_shells": {"K 3p": {"electrons_per_atom": 6.0, "centre_eV": -13.11, "lower_mark_eV": -13.2, "upper_mark_eV": -12.9}, "In 5s": {"electrons_per_atom": 1.0, "centre_eV": -5.38, "lower_mark_eV": -10.9, "upper_mark_eV": -2.2}, "In 5p": {"electrons_per_atom": 1.5, "centre_eV": null, "lower_mark_eV": null, "upper_mark_eV": -1.1}, "S 3p": {"electrons_per_atom": 4.7, "centre_eV": -2.19, "lower_mark_eV": -4.9, "upper_mark_eV": -0.7}, "Cl 3p": {"electrons_per_atom": 5.6, "centre_eV": -2.83, "lower_mark_eV": -4.4, "upper_mark_eV": -1.5}}, "shares_within_0.3_eV_of_the_valence_band_top_percent": {"S 3p": 73, "In 5p": 14, "In 5s": 9, "Cl 3p": 1, "the rest": 4}, "shares_within_0.3_eV_of_the_conduction_band_bottom_percent": {"In 5s": 48, "S 3p": 31, "In 5p": 8, "Cl 3p": 1, "the rest": 13}, "shares_of_the_highest_filled_state_percent": {"S 3p": 74, "In 5p": 12, "In 5s": 11, "the rest": 3}, "shares_of_the_lowest_empty_state_percent": {"In 5s": 48, "S 3p": 29, "In 5p": 8, "the rest": 15}}, "structure": {"cell": {"a": 8.986, "b": 3.941, "c": 15.202, "beta": 94.27}, "sites": [["K", "2e", 0.1076, 0.25, 0.1498], ["In", "2e", 0.3655, 0.25, 0.9367], ["In", "2e", 0.4477, 0.25, 0.3516], ["In", "2e", 0.732, 0.25, 0.2928], ["In", "2e", 0.8432, 0.25, 0.5541], ["S", "2e", 0.1848, 0.25, 0.7992], ["S", "2e", 0.3336, 0.25, 0.4985], ["S", "2e", 0.4678, 0.25, 0.0999], ["S", "2e", 0.7173, 0.25, 0.704], ["S", "2e", 0.9632, 0.25, 0.4006], ["Cl", "2e", 0.829, 0.25, 0.0067]], "relaxed_in": "r²SCAN", "starting_structure": "a guess, made by putting other elements into another crystal's structure, and relaxing or resizing it with learned potentials"}, "ground_state": {"method": "r²SCAN", "program": "our DFT code", "energy_above_hull_meV_per_atom": 0, "magnetic_order": "none"}, "notes_on_the_results": {"notes": ["Part of In 5p lies far down, among the s bands, which pull its lower mark down to −12.9 eV, and can pull its centre too, which comes out at −5.12 eV, so neither is given as a value.", "The highest energy at which K 3p holds most of the states is −12.96 eV, with no empty range between that and the next filled states."]}, "run_times": {"this_property": ["Our DFT code, r²SCAN single point with density of states (22 atoms, 63 k-points, 392-point k-mesh for the density of states): 80 s on 16 vCPUs (Intel Xeon)."]}}